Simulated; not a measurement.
{"material": "Pnma Cr₃C₂(001) on P-1 HfZrO₄(101) [baddeleyite (-101)]", "family": "metals on semiconductors and insulators", "design": {"substrate": "HfZrO4", "film": "Cr3C2", "fit": 1}, "method": "One abrupt interface between two stoichiometric slabs in vacuum, at 0 K, with the film strained to the substrate. Indices are on the axes of each space group's standard setting. Each crystal was relaxed beforehand in r²SCAN+rVV10 in VASP. The learned potential PET-MAD ranked its faces and endings, and with D3 chose the arrangement, and but for magnetic metals and some other magnets set the film's thinning and inner displacements and each slab's far face, which DFT holds as they are. r²SCAN+rVV10 in our DFT code (PAW, 480 eV, dipole correction) relaxed up to 6 Å on each side of the interface, and the same atoms of each slab alone, for up to three pairs of endings. The values are those of the pair with the highest work of separation less the cost of its two cuts, which is the potential's less what the bare slabs gain in DFT. Band edges are those of the unstrained bulk crystals in HSE06, plus any spin–orbit shift from r²SCAN in VASP, lined up by the atoms' potentials in each slab's middle, and followed to the interface along any field there.", "check_against_measurements": {"summary": "The barriers were compared with published measurements on 249 pairs, whatever face was measured and with a pair's two barriers related by its measured gap, and were 0.45 eV off for electrons and 0.53 for holes (root mean square), with the largest misses on wide gaps. Their differences between two substrates under one metal beat predicting none, though for electrons only narrowly without the gaps of over 5 eV, but those between two metals on one substrate didn't: they were 0.44 eV off against 0.38, though 70% of those measured at 0.2 eV or more had the right sign. The works were compared with those of 62 pairs, mostly from liquid drops on ceramics or glass and then raised by 28% (the median by which the solid metals' calculated surface energies exceed their liquids' measured surface tensions), and were 0.76 J/m² too high on average, most of all on nitrides, SiC and diamond, and their differences were worse than predicting none (1.04 against 0.54 J/m²). The dipole is unchecked. Where two metals' barriers were calculated to differ by 0.65 eV or more, the measured difference was typically a third of that, so a ranking of metals is the calculation's, and may not hold in real contacts. The 25 electron barriers that were calculated at 0.6 eV or less, with 1.5 eV or more for holes, were 0.5 eV too low on average. About a fifth of the library was added after this comparison: most of its magnets, ordered alloys and semimetals, every crystal of over 24 atoms, and those with Pr, Nd or a noble gas. Eleven electron barriers with those metals, seven of them Cr's, were then 0.77 eV off, or 0.43 without Cr on BN, which was 2.2 eV too low. Three more were stopped unfinished.", "properties": {"electron barrier": {"bar": "missed, with an error in a change of substrate of 0.63 eV, against a bar of 0.40 and 1.31 for predicting no change", "least_change_taken_as_resolved": "0.65 eV"}, "hole barrier": {"bar": "missed, with an error in a change of substrate of 0.80 eV, against a bar of 0.40 and 1.71 for predicting no change", "least_change_taken_as_resolved": "0.8 eV"}}, "failed": {"a barrier's change between two metals on one substrate": "an error of 0.44 eV, against a bar of 0.40 and 0.38 for predicting no change", "work of separation": "an error in a change of 1.04 J/m², against a bar of 0.45 and 0.54 for predicting no change"}}, "known_limit": "Against measurements of liquid metals on crystals with a gap, this method's works of separation did worse than predicting no change. They are those of ideal, clean faces, and can be many times the measured ones, above all on diamond, SiC and nitrides.", "warnings": ["Under this face, HfZrO₄'s ordered cell has planes with unlike shares of Hf and Zr, where a random alloy's are alike. So its bare levels and the values belong to this ordering and ending, and needn't be the alloy's.", "Cr₃C₂ is taken to have no magnetic order, and so has no spin here, whether or not r²SCAN would give it a moment.", "HfZrO₄ is a small ordered cell, which stands for a crystal whose mixed atoms are usually disordered. Its gap and band edges may differ from a random one's by a few tenths of an eV.", "Nothing tests how far the two crystals would react in time, or whether this interface could be grown. Other faces, endings or oxygen contents can give very different values."], "caution": "Some of these results are doubtful; see the notes after them.", "substrate": {"formula": "HfZrO4", "space_group": "P-1", "lattice_lengths_A": [5.118, 5.194, 5.295], "face": "(101)", "cells_in_the_ending": 1, "outer_planes_before_relaxing": "O, ZrO at 0.7 Å, ZrO at 1.1 Å, O₂ at 1.9 Å (the cut goes through a plane of O₂, and leaves it partly filled, with O)", "on_the_relaxed_bare_face": "each element's outermost atom lies at a depth of 0.0 Å for O, 1.0 Å for Zr and 2.6 Å for Hf", "hse06_gap_eV": 5.37, "r2scan_rvv10_gap_without_spin_orbit_coupling_eV": 4.29, "spin_orbit_coupling_included": true, "bare_ionisation_energy_eV": 7.47, "bare_electron_affinity_eV": 2.1}, "film": {"formula": "Cr3C2", "space_group": "Pnma", "lattice_lengths_A": [5.432, 2.79, 11.383], "face": "(001)", "cells_in_the_ending": 1, "outer_planes_before_relaxing": "Cr, CrC at 0.4 Å, CrC at 1.8 Å, Cr at 2.2 Å", "on_the_relaxed_bare_face": "each element's outermost atom lies at a depth of 0.0 Å for Cr and 0.4 Å for C", "note": "The lattice lengths are the unstrained crystal's, and the bare levels the strained film's.", "bare_work_function_eV": 5.0}, "fit": "5 cells of Cr₃C₂(001) on 2 of HfZrO₄(101), with [100] along [010], in 70.0 Å² and 220 atoms; the film is strained by −3.4% and −4.4% in the plane and +3.8% along its normal", "values": {"electron_barrier_eV": 1.44, "hole_barrier_eV": 3.93, "work_of_separation_J_per_m2": 2.04, "shortest_distance_across_A": 1.86, "interface_dipole_eV": 1.45}, "standard_errors": {"work_of_separation_J_per_m2": 0.01, "electron_barrier_eV": 0.1, "hole_barrier_eV": 0.1, "interface_dipole_eV": 0.03}, "definitions": {"electron_barrier_eV": "The substrate's conduction edge less the Fermi level.", "hole_barrier_eV": "The Fermi level less the substrate's valence edge.", "work_of_separation_J_per_m2": "The energy to part the interface into two relaxed slabs, with the film still strained.", "shortest_distance_across_A": "The shortest distance between an atom of the substrate and one of the film.", "interface_dipole_eV": "How far joining raises the film's levels against the substrate's, from where a common vacuum level puts them.", "standard_errors": "Rough allowances for tied endings, a field in a slab, charge in r²SCAN's bands or a semimetal's gap on the k-mesh. They aren't statistical, and leave out the method's own error."}, "search": ["the learned potential PET-MAD, with D3's dispersion, relaxed 96 placings of 4 pairs of endings, and has a work of separation of 2.28 J/m² for this one", "HfZrO₄ ends, before relaxing and in one cell of its face, in O, ZrO at 0.7 Å, ZrO at 1.1 Å, O₂ at 1.9 Å (the cut goes through a plane of O₂, and leaves it partly filled, with O)", "Cr₃C₂ ends, before relaxing and in one cell of its face, in Cr, CrC at 0.4 Å, CrC at 1.8 Å, Cr at 2.2 Å", "HfZrO₄'s indices are on its ordered cell's axes, and its (101) is the (-101) face of its parent baddeleyite"], "other_endings": ["in the same DFT with HfZrO₄ ending in O, HfO at 0.7 Å, HfO at 1.1 Å, O₂ at 1.9 Å (the cut goes through a plane of O₂, and leaves it partly filled, with O), which ranks 0.03 J/m² behind: electron barrier 1.25 eV, hole barrier 4.12 eV, dipole +1.52 eV and work of separation 2.02 J/m², with a bare ionisation energy of 7.59 eV for HfZrO₄ and Cr–O nearest across (its joined cell's furthest atom, of O, moved 0.66 Å)", "in the same DFT with HfZrO₄ ending in O, HfO at 0.7 Å, HfO at 1.1 Å, O₂ at 1.9 Å (the cut goes through a plane of O₂, and leaves it partly filled, with O) and Cr₃C₂ ending in CrC, CrC at 0.9 Å, Cr at 2.3 Å, CrC at 2.7 Å, which ranks 0.33 J/m² behind: electron barrier 1.71 eV, hole barrier 3.66 eV, dipole +0.61 eV and work of separation 1.71 J/m², with a bare ionisation energy of 7.59 eV for HfZrO₄, a bare work function of 4.55 eV for Cr₃C₂ and Cr–O nearest across (its joined cell's furthest atom, of O, moved 0.55 Å)", "another pair of endings ties with the first, in this ranking or in the potential's alone, so its values could have come first"], "bonding": "shortest distance across 1.86 Å (Cr–O, the film's atom first); contacts within 1.17 times their covalent radii and 0.7 Å of both atoms' shortest: Cr–O 15.7 per nm² at 1.86–2.18 Å, C–Zr 8.6 per nm² at 2.42–2.64 Å, Cr–Zr 4.3 per nm² at 2.59–2.94 Å", "structure": {"cell_A": [[5.194, 0.0, 0.0], [0.002, 13.476, 0.0], [0.0, 0.0, 44.8]], "symbols": "O Hf O O Hf O O Zr O O Zr O O Hf O O Hf O O Zr O O Zr O O Hf O O Hf O O Zr O O Zr O O Hf O O Hf O O Zr O O Zr O O Hf O O Hf O O Zr O O Zr O O Hf O O Hf O O Zr O O Zr O O Hf O O Hf O O Zr O O Zr O O Hf O O Hf O O Zr O O Zr O O Hf O O Hf O O Zr O O Zr O O Hf O O Hf O O Zr O O Zr O C Cr Cr C Cr Cr C C Cr Cr C Cr Cr C Cr Cr C C Cr Cr C Cr Cr C Cr Cr C C Cr Cr C Cr Cr C Cr Cr C C Cr Cr C Cr Cr C Cr Cr C C Cr Cr C Cr Cr C Cr Cr C C Cr Cr C Cr Cr C Cr Cr C C Cr Cr C Cr Cr C Cr Cr C C Cr Cr C Cr Cr C Cr Cr C C Cr Cr C Cr Cr C Cr Cr C C Cr Cr", "substrate_atoms": 120, "positions_from_the_learned_potential_A": [[3.06, 5.84, 6.91], [2.82, 4.06, 7.84], [3.87, 2.09, 7.81], [1.42, 2.44, 8.02], [2.56, 0.58, 8.22], [1.66, 5.32, 8.85], [4.3, 4.27, 9.08], [5.08, 2.29, 9.51], [3.95, 0.3, 9.72], [1.32, 0.76, 10.04], [0.26, 5.56, 10.26], [0.93, 3.6, 10.8], [3.53, 2.46, 11.0], [2.85, 0.57, 11.63], [3.88, 5.31, 11.79], [1.39, 5.78, 12.06], [2.43, 3.77, 12.16], [1.78, 1.84, 12.8], [4.37, 0.73, 13.0], [5.01, 5.52, 13.64], [3.96, 3.54, 13.78], [1.31, 4.02, 14.02], [0.26, 2.03, 14.16], [0.9, 0.09, 14.81], [3.49, 5.72, 15.0], [2.84, 3.77, 15.61], [3.88, 1.78, 15.76], [1.38, 2.27, 16.01], [2.42, 0.28, 16.16], [1.77, 5.07, 16.77], [4.35, 3.96, 16.96], [5.0, 2.02, 17.61], [3.95, 0.03, 17.75], [1.3, 0.51, 17.99], [0.25, 5.27, 18.13], [0.89, 3.32, 18.78], [3.48, 2.21, 18.97], [2.83, 0.26, 19.58], [3.86, 5.01, 19.73], [1.37, 5.5, 19.98], [2.4, 3.52, 20.13], [1.75, 1.56, 20.74], [4.34, 0.46, 20.93], [5.01, 5.26, 21.54], [3.95, 3.29, 21.72], [1.31, 3.72, 21.97], [0.23, 1.74, 22.07], [0.99, 6.59, 22.61], [3.71, 5.36, 23.2], [2.8, 3.49, 23.51], [3.88, 1.6, 23.68], [1.34, 1.96, 24.02], [2.43, 0.02, 24.1], [1.54, 4.78, 24.43], [3.88, 3.52, 25.4], [5.04, 1.79, 25.55], [3.7, 6.47, 25.76], [1.41, 0.42, 26.35], [0.08, 5.07, 25.8], [1.3, 3.27, 26.55], [3.06, 12.58, 6.91], [2.82, 10.79, 7.84], [3.87, 8.83, 7.81], [1.42, 9.18, 8.02], [2.56, 7.32, 8.22], [1.66, 12.06, 8.85], [4.31, 11.0, 9.08], [5.08, 9.03, 9.51], [3.96, 7.03, 9.72], [1.32, 7.5, 10.04], [0.26, 12.29, 10.26], [0.93, 10.34, 10.8], [3.53, 9.2, 11.0], [2.86, 7.31, 11.63], [3.88, 12.04, 11.79], [1.39, 12.52, 12.06], [2.44, 10.5, 12.16], [1.78, 8.58, 12.8], [4.37, 7.47, 13.0], [5.01, 12.26, 13.64], [3.96, 10.28, 13.78], [1.31, 10.75, 14.02], [0.26, 8.77, 14.16], [0.9, 6.83, 14.81], [3.49, 12.46, 15.0], [2.84, 10.5, 15.61], [3.88, 8.52, 15.76], [1.38, 9.01, 16.01], [2.42, 7.02, 16.16], [1.77, 11.81, 16.77], [4.36, 10.7, 16.96], [5.0, 8.75, 17.61], [3.95, 6.77, 17.75], [1.3, 7.25, 17.99], [0.25, 12.01, 18.13], [0.89, 10.06, 18.78], [3.48, 8.95, 18.97], [2.83, 7.0, 19.58], [3.86, 11.75, 19.73], [1.37, 12.24, 19.98], [2.41, 10.26, 20.13], [1.76, 8.3, 20.74], [4.34, 7.19, 20.93], [5.01, 11.98, 21.55], [3.93, 10.03, 21.77], [1.3, 10.51, 21.98], [0.25, 8.51, 22.1], [0.89, 13.3, 22.76], [3.51, 12.23, 22.99], [2.8, 10.23, 23.57], [3.86, 8.23, 23.75], [1.35, 8.76, 23.93], [2.37, 6.76, 24.09], [1.76, 11.63, 24.77], [4.35, 10.39, 24.92], [4.92, 8.48, 25.66], [4.0, 13.46, 25.63], [1.06, 6.88, 25.72], [0.1, 11.82, 26.0], [1.64, 8.96, 26.62], [0.98, 11.42, 37.89], [4.83, 10.08, 37.75], [2.18, 10.08, 37.29], [3.63, 11.42, 36.98], [0.57, 11.43, 35.79], [3.83, 10.08, 35.44], [1.89, 10.08, 35.27], [4.36, 11.43, 34.04], [2.4, 11.42, 33.86], [0.46, 10.08, 33.45], [2.51, 10.07, 32.33], [4.02, 11.43, 32.0], [1.4, 11.44, 31.45], [5.07, 10.07, 31.04], [3.04, 10.07, 30.06], [5.01, 11.42, 29.54], [1.75, 11.47, 29.46], [4.57, 10.13, 27.72], [1.27, 10.14, 28.04], [3.16, 11.39, 27.98], [0.98, 0.64, 37.89], [4.83, 12.77, 37.75], [2.18, 12.77, 37.29], [3.63, 0.64, 36.98], [0.57, 0.65, 35.79], [3.83, 12.77, 35.44], [1.89, 12.77, 35.27], [4.36, 0.65, 34.04], [2.4, 0.64, 33.86], [0.46, 12.78, 33.45], [2.51, 12.78, 32.34], [4.02, 0.67, 31.99], [1.38, 0.66, 31.44], [5.08, 12.78, 31.04], [3.06, 12.81, 30.01], [4.99, 0.67, 29.49], [1.74, 0.67, 29.48], [4.56, 12.74, 28.14], [1.31, 12.86, 28.11], [3.24, 0.5, 27.43], [0.98, 3.34, 37.89], [4.83, 1.99, 37.75], [2.18, 1.99, 37.29], [3.63, 3.34, 36.98], [0.57, 3.34, 35.79], [3.83, 1.99, 35.44], [1.89, 1.99, 35.27], [4.36, 3.34, 34.04], [2.4, 3.34, 33.86], [0.46, 1.99, 33.45], [2.51, 2.0, 32.34], [4.02, 3.35, 31.96], [1.4, 3.34, 31.4], [5.09, 2.0, 31.02], [3.06, 1.99, 29.94], [4.98, 3.3, 29.43], [1.74, 3.28, 29.42], [4.5, 1.94, 27.97], [1.32, 1.94, 27.97], [3.21, 3.32, 27.34], [0.98, 6.03, 37.89], [4.83, 4.69, 37.75], [2.18, 4.69, 37.29], [3.63, 6.03, 36.98], [0.57, 6.04, 35.79], [3.83, 4.69, 35.44], [1.89, 4.69, 35.27], [4.36, 6.04, 34.04], [2.4, 6.03, 33.86], [0.46, 4.69, 33.45], [2.5, 4.69, 32.33], [4.02, 6.03, 31.95], [1.42, 6.03, 31.37], [5.1, 4.69, 30.97], [3.07, 4.66, 29.88], [5.04, 6.02, 29.42], [1.79, 6.03, 29.28], [4.52, 4.66, 28.03], [1.32, 4.58, 28.04], [3.21, 6.11, 27.62], [0.98, 8.73, 37.89], [4.83, 7.38, 37.75], [2.18, 7.38, 37.29], [3.63, 8.73, 36.98], [0.57, 8.73, 35.79], [3.83, 7.38, 35.44], [1.89, 7.38, 35.27], [4.36, 8.73, 34.04], [2.4, 8.73, 33.86], [0.46, 7.38, 33.45], [2.5, 7.37, 32.33], [4.03, 8.7, 31.99], [1.4, 8.71, 31.4], [5.09, 7.38, 30.96], [3.05, 7.37, 29.9], [5.01, 8.77, 29.48], [1.74, 8.71, 29.37], [4.52, 7.47, 28.09], [1.29, 7.33, 27.76], [3.15, 8.82, 27.85]], "relaxed_positions_A": [[3.06, 5.84, 6.91], [2.82, 4.06, 7.84], [3.87, 2.09, 7.81], [1.42, 2.44, 8.02], [2.56, 0.58, 8.22], [1.66, 5.32, 8.85], [4.3, 4.27, 9.08], [5.08, 2.29, 9.51], [3.95, 0.3, 9.72], [1.32, 0.76, 10.04], [0.26, 5.56, 10.26], [0.93, 3.6, 10.8], [3.53, 2.46, 11.0], [2.85, 0.57, 11.63], [3.88, 5.31, 11.79], [1.39, 5.78, 12.06], [2.43, 3.77, 12.16], [1.78, 1.84, 12.8], [4.37, 0.73, 13.0], [5.01, 5.52, 13.64], [3.96, 3.54, 13.78], [1.31, 4.02, 14.02], [0.26, 2.03, 14.16], [0.9, 0.09, 14.81], [3.49, 5.72, 15.0], [2.84, 3.77, 15.61], [3.88, 1.78, 15.76], [1.38, 2.27, 16.01], [2.42, 0.28, 16.16], [1.77, 5.07, 16.77], [4.35, 3.96, 16.96], [5.0, 2.02, 17.61], [3.95, 0.03, 17.75], [1.3, 0.51, 17.99], [0.25, 5.27, 18.13], [0.89, 3.32, 18.78], [3.48, 2.21, 18.97], [2.83, 0.26, 19.58], [3.86, 5.01, 19.73], [1.37, 5.5, 19.98], [2.4, 3.52, 20.13], [1.75, 1.56, 20.74], [4.34, 0.46, 20.93], [5.02, 5.27, 21.58], [3.94, 3.29, 21.71], [1.31, 3.72, 21.96], [0.22, 1.75, 22.09], [1.01, 6.58, 22.6], [3.72, 5.36, 23.19], [2.8, 3.49, 23.54], [3.86, 1.59, 23.69], [1.32, 2.0, 23.99], [2.39, 0.02, 24.14], [1.56, 4.79, 24.42], [3.9, 3.52, 25.43], [5.04, 1.78, 25.57], [3.73, 6.52, 25.76], [1.28, 0.25, 26.04], [0.09, 5.08, 25.79], [1.29, 3.27, 26.55], [3.06, 12.58, 6.91], [2.82, 10.79, 7.84], [3.87, 8.83, 7.81], [1.42, 9.18, 8.02], [2.56, 7.32, 8.22], [1.66, 12.06, 8.85], [4.31, 11.0, 9.08], [5.08, 9.03, 9.51], [3.96, 7.03, 9.72], [1.32, 7.5, 10.04], [0.26, 12.29, 10.26], [0.93, 10.34, 10.8], [3.53, 9.2, 11.0], [2.86, 7.31, 11.63], [3.88, 12.04, 11.79], [1.39, 12.52, 12.06], [2.44, 10.5, 12.16], [1.78, 8.58, 12.8], [4.37, 7.47, 13.0], [5.01, 12.26, 13.64], [3.96, 10.28, 13.78], [1.31, 10.75, 14.02], [0.26, 8.77, 14.16], [0.9, 6.83, 14.81], [3.49, 12.46, 15.0], [2.84, 10.5, 15.61], [3.88, 8.52, 15.76], [1.38, 9.01, 16.01], [2.42, 7.02, 16.16], [1.77, 11.81, 16.77], [4.36, 10.7, 16.96], [5.0, 8.75, 17.61], [3.95, 6.77, 17.75], [1.3, 7.25, 17.99], [0.25, 12.01, 18.13], [0.89, 10.06, 18.78], [3.48, 8.95, 18.97], [2.83, 7.0, 19.58], [3.86, 11.75, 19.73], [1.37, 12.24, 19.98], [2.41, 10.26, 20.13], [1.76, 8.3, 20.74], [4.34, 7.19, 20.93], [4.99, 11.98, 21.59], [3.93, 10.03, 21.74], [1.29, 10.5, 21.96], [0.25, 8.51, 22.13], [0.88, 13.31, 22.76], [3.52, 12.22, 23.01], [2.81, 10.22, 23.57], [3.9, 8.21, 23.73], [1.38, 8.74, 23.91], [2.39, 6.77, 24.1], [1.74, 11.56, 24.71], [4.36, 10.38, 24.89], [4.96, 8.5, 25.69], [3.89, 13.51, 25.71], [1.08, 6.89, 25.73], [0.06, 11.89, 25.94], [1.68, 8.99, 26.6], [1.11, 11.49, 37.92], [4.96, 10.14, 37.78], [2.31, 10.14, 37.31], [3.75, 11.49, 37.01], [0.7, 11.49, 35.82], [3.95, 10.14, 35.47], [2.02, 10.14, 35.29], [4.48, 11.49, 34.07], [2.52, 11.49, 33.89], [0.58, 10.14, 33.48], [2.63, 10.13, 32.35], [4.15, 11.49, 32.03], [1.53, 11.5, 31.46], [5.2, 10.13, 31.06], [3.12, 10.14, 30.03], [5.12, 11.47, 29.56], [1.82, 11.51, 29.45], [4.63, 10.2, 27.58], [1.32, 10.19, 27.97], [3.22, 11.42, 28.0], [1.11, 0.71, 37.92], [4.96, 12.84, 37.78], [2.31, 12.84, 37.31], [3.75, 0.71, 37.01], [0.69, 0.71, 35.82], [3.95, 12.84, 35.47], [2.02, 12.84, 35.29], [4.48, 0.71, 34.07], [2.52, 0.71, 33.89], [0.58, 12.84, 33.48], [2.64, 12.84, 32.35], [4.15, 0.73, 32.01], [1.54, 0.72, 31.43], [5.21, 12.84, 31.05], [3.16, 12.85, 29.98], [5.12, 0.71, 29.53], [1.88, 0.71, 29.41], [4.63, 12.75, 28.17], [1.39, 12.87, 28.02], [3.31, 0.57, 27.65], [1.11, 3.4, 37.92], [4.96, 2.06, 37.78], [2.31, 2.06, 37.31], [3.75, 3.4, 37.01], [0.69, 3.41, 35.82], [3.95, 2.06, 35.47], [2.02, 2.06, 35.29], [4.48, 3.41, 34.07], [2.52, 3.4, 33.89], [0.58, 2.06, 33.48], [2.63, 2.07, 32.36], [4.15, 3.41, 32.0], [1.56, 3.41, 31.4], [5.23, 2.07, 31.05], [3.2, 2.06, 29.89], [5.11, 3.39, 29.5], [1.88, 3.38, 29.38], [4.56, 2.02, 28.07], [1.35, 2.07, 28.05], [3.23, 3.39, 27.51], [1.11, 6.1, 37.92], [4.96, 4.75, 37.78], [2.31, 4.75, 37.31], [3.75, 6.1, 37.01], [0.69, 6.1, 35.82], [3.95, 4.75, 35.47], [2.02, 4.75, 35.29], [4.48, 6.1, 34.07], [2.52, 6.1, 33.89], [0.58, 4.75, 33.48], [2.63, 4.76, 32.35], [4.16, 6.09, 32.0], [1.56, 6.1, 31.38], [5.23, 4.76, 31.01], [3.19, 4.77, 29.84], [5.13, 6.1, 29.48], [1.87, 6.1, 29.3], [4.57, 4.75, 28.08], [1.36, 4.69, 28.01], [3.29, 6.19, 27.66], [1.11, 8.79, 37.92], [4.96, 7.45, 37.78], [2.31, 7.45, 37.31], [3.75, 8.79, 37.01], [0.69, 8.8, 35.82], [3.95, 7.45, 35.47], [2.02, 7.45, 35.29], [4.48, 8.8, 34.07], [2.52, 8.79, 33.89], [0.58, 7.45, 33.48], [2.63, 7.44, 32.35], [4.15, 8.77, 32.02], [1.54, 8.77, 31.42], [5.21, 7.45, 30.99], [3.15, 7.45, 29.85], [5.1, 8.82, 29.54], [1.81, 8.79, 29.38], [4.57, 7.56, 28.12], [1.33, 7.41, 27.79], [3.21, 8.92, 27.85]], "largest_force_eV_per_A": 0.062}, "notes_on_the_results": {"warnings": ["HfZrO₄'s bare levels, and so the dipole, are those of its partly filled plane, and may be far from a real surface's. So may the line-up, where the crystals hardly bond.", "The crystals have begun to react or mix, and the values include that. These atoms have lost at least half of their shortest bonds to their own crystal, and are bonded to the other: 1 O of HfZrO₄ (from Zr to Cr)."]}, "run_times": ["structure search with the learned potential PET-MAD and D3 (220 atoms): 1,214 s on 16 vCPUs (AMD EPYC).", "r²SCAN+rVV10 potentials and edges of a bulk crystal in our DFT code (12 atoms): 6 s on 16 vCPUs (AMD EPYC).", "HSE06 band edges of a bulk crystal in our DFT code (12 atoms): 9 s on 16 vCPUs (AMD EPYC).", "r²SCAN+rVV10 relaxation of a slab in our DFT code, 7 runs (100 to 220 atoms): 132 to 3,376 s each on 16 vCPUs (AMD EPYC, Intel Xeon).", "r²SCAN+rVV10 single point of a slab in our DFT code, 3 runs (220 atoms): 305 to 621 s each on 60 vCPUs (AMD EPYC, Intel Xeon).", "r²SCAN+rVV10 single point of a slab in our DFT code, 4 runs (100 to 120 atoms): 112 to 389 s each on 16 vCPUs (Intel Xeon)."]}